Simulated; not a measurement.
{"material": "amorphous As₄₄Se₅₆", "family": "chalcogenide glasses", "design": {"Ge": 0, "As": 44, "Sb": 0, "Si": 0, "Ga": 0, "chalcogens": {"Se": 100}}, "nominal_atomic_percent": {"As": 44, "Se": 56.0}, "method": "One small cell of this glass, which a learned potential quenched from the melt. r²SCAN-D3 in the DFT code relaxed the atoms without spin, in a cell whose volume the potential had set, and HSE06 was run on the result. A gap lies between a cell's highest filled and lowest empty levels at Γ. The gap without tail states leaves about four orbitals per hundred atoms out of each band. The formation energy is from the elements' crystals, with no correction. The quench is many orders of magnitude faster than any real melt's, and the glass has no hydrogen or pores, so a deposited film may be denser or lighter. This composition may crystallise or unmix when it is really melted. In tests r²SCAN-D3 lowered the potential's resting cells by 20 to 75 meV/atom, so the potential's structures are approximate.", "check_against_measurements": "None of these values has been checked against measurements.", "atoms_in_the_cell": {"As": 36, "Se": 46}, "shows_crystalline_order": false, "formation_energy_ev_per_atom": -0.023, "r2scan_gap_ev": 1.307, "r2scan_gap_without_tail_states_ev": 1.647, "hse06_gap_ev": 1.763, "hse06_gap_without_tail_states_ev": 2.127, "relaxation": {"converged": true, "steps": 13, "energy_change_ev": -2.107, "largest_force_left_ev_per_angstrom": 0.046}, "structure_from_the_learned_potential": {"cubic_cell_side_angstrom": 13.523, "positions_angstrom": {"As": [[8.37, 9.14, 5.32], [13.289, 9.936, 6.305], [11.437, 11.768, 12.316], [5.567, 2.891, 9.174], [9.249, 2.077, 6.834], [1.365, 5.498, 1.197], [11.649, 6.393, 0.312], [10.273, 8.696, 8.221], [12.357, 1.262, 7.487], [1.832, 4.575, 4.539], [1.933, 7.009, 11.399], [10.341, 8.318, 12.814], [4.988, 13.118, 12.215], [1.317, 8.536, 7.797], [13.213, 13.0, 1.279], [4.623, 8.901, 10.717], [1.999, 11.895, 8.745], [12.214, 2.879, 12.617], [1.113, 1.75, 9.735], [4.583, 8.35, 0.808], [12.287, 9.482, 11.69], [8.389, 8.742, 9.856], [0.118, 4.886, 8.213], [1.631, 11.385, 3.442], [10.368, 4.462, 4.084], [8.015, 11.804, 0.444], [5.336, 9.901, 3.641], [9.46, 2.584, 1.003], [7.939, 5.243, 8.871], [11.424, 11.28, 1.235], [5.877, 3.711, 2.926], [11.484, 7.3, 5.429], [5.795, 0.255, 3.083], [2.974, 1.511, 4.496], [8.615, 4.921, 0.661], [7.31, 1.088, 9.689]], "Se": [[6.357, 4.044, 0.573], [9.9, 2.321, 12.175], [6.132, 8.136, 12.496], [13.244, 3.281, 6.46], [6.915, 0.371, 13.443], [9.114, 11.521, 11.82], [10.344, 8.88, 3.97], [9.806, 5.676, 6.116], [1.855, 1.233, 12.017], [4.807, 10.703, 1.422], [5.831, 12.75, 9.986], [3.072, 5.603, 13.011], [10.871, 0.711, 5.659], [0.803, 12.077, 6.663], [6.541, 4.048, 7.284], [11.853, 10.079, 9.401], [12.311, 5.838, 3.691], [4.119, 2.005, 2.311], [9.482, 6.961, 11.054], [1.253, 6.363, 6.62], [0.506, 9.337, 4.087], [9.337, 10.547, 7.02], [13.363, 12.997, 3.686], [10.614, 2.216, 8.852], [4.113, 1.858, 11.963], [7.448, 10.983, 4.034], [2.601, 9.29, 11.988], [8.602, 5.653, 2.942], [3.683, 3.518, 5.637], [7.371, 1.985, 3.735], [2.025, 3.98, 9.435], [4.084, 10.863, 7.963], [0.194, 7.583, 0.757], [3.724, 6.841, 9.804], [7.735, 0.305, 7.482], [6.952, 7.421, 8.439], [1.364, 11.312, 1.012], [6.095, 7.815, 2.654], [4.646, 13.456, 5.191], [9.72, 12.862, 1.796], [12.308, 5.186, 11.848], [2.784, 0.636, 8.42], [3.345, 9.087, 6.638], [2.799, 6.163, 3.051], [6.618, 4.396, 10.74], [11.778, 3.082, 1.475]]}}, "structure_relaxed_by_dft": {"cubic_cell_side_angstrom": 13.523, "positions_angstrom": {"As": [[8.334, 9.213, 5.223], [13.134, 9.835, 6.245], [11.863, 11.973, 12.107], [5.38, 2.974, 9.369], [8.762, 2.128, 6.543], [1.497, 5.152, 0.84], [11.871, 6.447, 0.033], [10.122, 8.95, 8.17], [11.85, 1.357, 7.569], [1.831, 4.167, 4.294], [2.091, 7.092, 11.326], [10.778, 8.482, 12.509], [4.982, 13.052, 12.214], [1.151, 8.513, 7.752], [13.229, 13.15, 1.32], [4.989, 8.846, 10.878], [1.886, 12.016, 8.701], [11.979, 2.904, 12.521], [1.094, 1.881, 9.688], [4.614, 8.069, 0.956], [12.597, 9.696, 11.328], [8.546, 8.792, 10.044], [13.407, 4.864, 8.055], [1.637, 11.359, 3.479], [10.469, 4.375, 4.833], [8.226, 11.885, 13.34], [5.364, 9.693, 3.845], [9.597, 2.858, 1.379], [7.885, 5.301, 9.26], [11.546, 11.378, 0.996], [6.134, 3.406, 3.339], [11.643, 7.51, 5.169], [5.573, 13.373, 3.156], [2.781, 1.829, 4.382], [8.713, 5.165, 1.553], [7.114, 1.112, 9.545]], "Se": [[6.708, 3.889, 1.002], [9.567, 3.06, 12.496], [6.339, 8.114, 12.798], [13.073, 3.17, 6.352], [6.942, 0.422, 13.294], [9.607, 12.143, 11.34], [10.206, 8.863, 3.791], [10.243, 6.025, 6.581], [1.842, 1.48, 11.97], [4.407, 10.391, 1.765], [5.848, 12.613, 10.035], [3.219, 5.489, 12.716], [10.557, 0.612, 5.722], [0.692, 12.027, 6.617], [6.635, 4.138, 7.577], [11.844, 10.38, 9.111], [12.001, 5.736, 3.536], [4.203, 1.899, 2.381], [9.959, 6.974, 10.828], [1.123, 6.38, 6.595], [0.516, 9.2, 4.067], [9.106, 10.736, 6.952], [13.442, 13.076, 3.718], [10.009, 2.493, 8.66], [4.155, 1.83, 12.085], [7.508, 10.855, 3.683], [2.918, 9.244, 12.115], [8.281, 5.196, 3.926], [3.643, 3.578, 5.728], [7.434, 1.455, 3.865], [1.924, 4.058, 9.158], [3.93, 10.725, 8.203], [0.465, 7.368, 0.708], [3.971, 6.954, 9.788], [7.017, 0.57, 7.221], [7.014, 7.512, 8.675], [1.451, 11.493, 1.052], [6.053, 7.562, 2.863], [4.368, 12.67, 4.936], [9.704, 12.854, 1.432], [12.662, 5.107, 11.717], [2.71, 0.735, 8.33], [3.107, 9.282, 6.559], [3.049, 5.466, 2.633], [6.489, 4.379, 11.005], [12.066, 3.05, 1.387]]}}, "run_times": ["a learned potential's quench at 0.5 K/ps in LAMMPS, 4 melts to a run, 4 runs (400 atoms): 6,730 to 6,791 s each on 4 vCPUs (AMD EPYC).", "a learned potential's quench of 6 small cells in LAMMPS (82 atoms): 247 s on 4 vCPUs (AMD EPYC).", "r²SCAN-D3 relaxation, 6 runs (81 to 82 atoms): 128 to 366 s each on 16 vCPUs (AMD EPYC, Intel Xeon).", "r²SCAN-D3 single point, 6 runs (81 to 82 atoms): 9 to 23 s each on 16 vCPUs (AMD EPYC, Intel Xeon).", "HSE06 single point, 6 runs (81 to 82 atoms): 33 to 43 s each on 16 vCPUs (AMD EPYC)."]}